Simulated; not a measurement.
{"material": "Fd-3m YPt₂(111) on Pnma SrV₂O₆(001)", "family": "metals on semiconductors and insulators", "design": {"substrate": "SrV2O6", "film": "YPt2", "fit": 1}, "method": "One abrupt interface between two stoichiometric slabs in vacuum, at 0 K, with the film strained to the substrate. Indices are on the axes of each space group's standard setting. Each crystal was relaxed beforehand in r²SCAN+rVV10 in VASP. The learned potential PET-MAD ranked its faces and endings, and with D3 chose the arrangement, and but for magnetic metals and some other magnets set the film's thinning and inner displacements and each slab's far face, which DFT holds as they are. r²SCAN+rVV10 in our DFT code (PAW, 480 eV, dipole correction) relaxed up to 6 Å on each side of the interface, and the same atoms of each slab alone, for up to three pairs of endings. The values are those of the pair with the highest work of separation less the cost of its two cuts, which is the potential's less what the bare slabs gain in DFT. Band edges are those of the unstrained bulk crystals in HSE06, plus any spin–orbit shift from r²SCAN in VASP, lined up by the atoms' potentials in each slab's middle, and followed to the interface along any field there.", "check_against_measurements": {"summary": "The barriers were compared with published measurements on 249 pairs, whatever face was measured and with a pair's two barriers related by its measured gap, and were 0.45 eV off for electrons and 0.53 for holes (root mean square), with the largest misses on wide gaps. Their differences between two substrates under one metal beat predicting none, though for electrons only narrowly without the gaps of over 5 eV, but those between two metals on one substrate didn't: they were 0.44 eV off against 0.38, though 70% of those measured at 0.2 eV or more had the right sign. The works were compared with those of 62 pairs, mostly from liquid drops on ceramics or glass and then raised by 28% (the median by which the solid metals' calculated surface energies exceed their liquids' measured surface tensions), and were 0.76 J/m² too high on average, most of all on nitrides, SiC and diamond, and their differences were worse than predicting none (1.04 against 0.54 J/m²). The dipole is unchecked. Where two metals' barriers were calculated to differ by 0.65 eV or more, the measured difference was typically a third of that, so a ranking of metals is the calculation's, and may not hold in real contacts. The 25 electron barriers that were calculated at 0.6 eV or less, with 1.5 eV or more for holes, were 0.5 eV too low on average. About a fifth of the library was added after this comparison: most of its magnets, ordered alloys and semimetals, every crystal of over 24 atoms, and those with Pr, Nd or a noble gas. Eleven electron barriers with those metals, seven of them Cr's, were then 0.77 eV off, or 0.43 without Cr on BN, which was 2.2 eV too low. Three more were stopped unfinished.", "properties": {"electron barrier": {"bar": "missed, with an error in a change of substrate of 0.63 eV, against a bar of 0.40 and 1.31 for predicting no change", "least_change_taken_as_resolved": "0.65 eV"}, "hole barrier": {"bar": "missed, with an error in a change of substrate of 0.80 eV, against a bar of 0.40 and 1.71 for predicting no change", "least_change_taken_as_resolved": "0.8 eV"}}, "failed": {"a barrier's change between two metals on one substrate": "an error of 0.44 eV, against a bar of 0.40 and 0.38 for predicting no change", "work of separation": "an error in a change of 1.04 J/m², against a bar of 0.45 and 0.54 for predicting no change"}}, "known_limit": "Against measurements of liquid metals on crystals with a gap, this method's works of separation did worse than predicting no change. They are those of ideal, clean faces, and can be many times the measured ones, above all on diamond, SiC and nitrides.", "warnings": ["Only those faces of SrV₂O₆ that have small cells were tried, so it may have one of lower energy.", "Nothing tests how far the two crystals would react in time, or whether this interface could be grown. Other faces, endings or oxygen contents can give very different values."], "caution": "Some of these results are doubtful; see the notes after them.", "substrate": {"formula": "SrV2O6", "space_group": "Pnma", "lattice_lengths_A": [9.663, 3.646, 12.536], "face": "(001)", "cells_in_the_ending": 1, "outer_planes_before_relaxing": "O, VO₂ at 0.7 Å, SrVO at 1.2 Å, O at 2.4 Å", "on_the_relaxed_bare_face": "each element's outermost atom lies at a depth of 0.0 Å for O, 0.7 Å for V and 1.2 Å for Sr", "hse06_gap_eV": 4.21, "r2scan_rvv10_gap_without_spin_orbit_coupling_eV": 2.97, "spin_orbit_coupling_included": true, "bare_ionisation_energy_eV": 8.21, "bare_electron_affinity_eV": 4.0}, "film": {"formula": "YPt2", "space_group": "Fd-3m", "lattice_lengths_A": [7.633, 7.633, 7.633], "face": "(111)", "cells_in_the_ending": 1, "outer_planes_before_relaxing": "Y, Pt at 0.6 Å, Y at 1.1 Å, Pt₃ at 2.8 Å", "on_the_relaxed_bare_face": "each element's outermost atom lies at a depth of 0.0 Å for Y and 1.5 Å for Pt", "note": "The lattice lengths are the unstrained crystal's, and the bare levels the strained film's.", "bare_work_function_eV": 3.24}, "fit": "4 cells of YPt₂(111) on 3 of SrV₂O₆(001), with [1-21] along [100], in 105.7 Å² and 234 atoms; the film is strained by +3.4% and +1.3% in the plane and −1.4% along its normal", "values": {"electron_barrier_eV": 0.53, "hole_barrier_eV": 3.68, "work_of_separation_J_per_m2": 2.78, "shortest_distance_across_A": 2.13, "interface_dipole_eV": -1.29}, "standard_errors": {"electron_barrier_eV": 0.2, "hole_barrier_eV": 0.2, "interface_dipole_eV": 0.2}, "definitions": {"electron_barrier_eV": "The substrate's conduction edge less the Fermi level.", "hole_barrier_eV": "The Fermi level less the substrate's valence edge.", "work_of_separation_J_per_m2": "The energy to part the interface into two relaxed slabs, with the film still strained.", "shortest_distance_across_A": "The shortest distance between an atom of the substrate and one of the film.", "interface_dipole_eV": "How far joining raises the film's levels against the substrate's, from where a common vacuum level puts them.", "standard_errors": "Rough allowances for tied endings, a field in a slab, charge in r²SCAN's bands or a semimetal's gap on the k-mesh. They aren't statistical, and leave out the method's own error."}, "search": ["the learned potential PET-MAD, with D3's dispersion, relaxed 48 placings of 3 pairs of endings, and has a work of separation of 2.79 J/m² for this one", "SrV₂O₆ ends, before relaxing and in one cell of its face, in O, VO₂ at 0.7 Å, SrVO at 1.2 Å, O at 2.4 Å", "YPt₂ ends, before relaxing and in one cell of its face, in Y, Pt at 0.6 Å, Y at 1.1 Å, Pt₃ at 2.8 Å"], "other_endings": ["in the same DFT with YPt₂ ending in Y, Pt₃ at 1.7 Å, which ranks 0.93 J/m² behind: electron barrier 0.53 eV, hole barrier 3.68 eV, dipole −1.85 eV and work of separation 1.96 J/m², with a bare work function of 2.68 eV for YPt₂ and Y–O nearest across (its joined cell's furthest atom, of Y, moved 1.42 Å; less sure, for charge in r²SCAN's own bands and a rearranged joined cell)"], "bonding": "shortest distance across 2.13 Å (Y–O, the film's atom first); contacts within 1.17 times their covalent radii and 0.7 Å of both atoms' shortest: Y–O 19.9 per nm² at 2.13–2.58 Å, Pt–V 1.9 per nm² at 2.41–2.81 Å, Pt–Sr 0.9 per nm² at 3.20 Å", "structure": {"cell_A": [[0.0, 9.663, 0.0], [-10.937, 0.0, 0.0], [0.0, 0.0, 44.8]], "symbols": "O O V O O Sr V O O O O V Sr O O V O O O O V O O Sr V O O O O V Sr O O V O O O O V O O Sr V O O O O V Sr O O V O O O O V O O Sr V O O O O V Sr O O V O O O O V O O Sr V O O O O V Sr O O V O O O O V O O Sr V O O O O V Sr O O V O O O O V O O Sr V O O O O V Sr O O V O O O O V O O Sr V O O O O V Sr O O V O O O O V O O Sr V O O O O V Sr O O V O O Pt Pt Pt Y Pt Y Pt Pt Pt Y Pt Y Pt Pt Pt Y Pt Y Pt Pt Pt Y Pt Y Pt Pt Pt Y Pt Y Pt Pt Pt Y Pt Y Pt Pt Pt Y Pt Y Pt Pt Pt Y Pt Y Pt Pt Pt Y Pt Y Pt Pt Pt Y Pt Y Pt Pt Pt Y Pt Y Pt Pt Pt Y Pt Y", "substrate_atoms": 162, "positions_from_the_learned_potential_A": [[-6.38, 5.76, 7.02], [-4.56, 7.85, 7.42], [-6.38, 7.25, 7.73], [-6.38, 9.38, 7.75], [-4.55, 1.72, 7.79], [-6.38, 3.5, 8.21], [-4.55, 0.06, 8.17], [-6.38, 6.96, 9.32], [-4.56, 4.53, 9.67], [-4.55, 9.49, 9.8], [-6.38, 2.12, 10.22], [-4.56, 4.86, 11.29], [-6.38, 8.42, 11.32], [-4.56, 6.51, 11.53], [-6.38, 4.52, 11.76], [-6.38, 2.48, 11.79], [-4.56, 2.96, 12.07], [-6.38, 1.0, 12.6], [-4.56, 8.67, 13.15], [-6.38, 6.71, 13.7], [-4.56, 7.19, 13.99], [-4.56, 5.14, 13.99], [-6.38, 3.15, 14.2], [-4.56, 1.27, 14.39], [-6.38, 4.8, 14.46], [-4.56, 7.56, 15.57], [-6.38, 0.26, 15.94], [-6.38, 5.1, 16.08], [-4.56, 2.73, 16.45], [-6.38, 9.63, 17.56], [-4.56, 6.1, 17.63], [-6.38, 7.98, 17.82], [-4.56, 0.31, 18.03], [-4.56, 2.36, 18.03], [-6.38, 1.88, 18.32], [-4.56, 3.83, 18.86], [-6.38, 5.83, 19.42], [-4.59, 7.84, 19.88], [-6.39, 7.3, 20.22], [-6.41, 9.39, 20.26], [-4.6, 1.68, 20.45], [-6.35, 3.56, 20.62], [-4.58, 0.03, 20.69], [-6.36, 6.91, 21.8], [-4.44, 4.53, 22.41], [-4.64, 9.4, 22.33], [-6.05, 2.21, 22.78], [-4.5, 4.63, 24.08], [-6.17, 8.14, 23.84], [-4.4, 6.45, 24.52], [-6.52, 4.46, 24.77], [-6.4, 2.55, 24.31], [-4.55, 2.89, 25.0], [-6.28, 1.02, 25.46], [-2.73, 5.76, 7.02], [-0.91, 7.85, 7.42], [-2.73, 7.25, 7.73], [-2.73, 9.38, 7.75], [-0.91, 1.72, 7.79], [-2.73, 3.5, 8.21], [-0.91, 0.06, 8.17], [-2.73, 6.96, 9.32], [-0.91, 4.53, 9.67], [-0.91, 9.49, 9.8], [-2.73, 2.12, 10.22], [-0.91, 4.86, 11.29], [-2.73, 8.42, 11.32], [-0.91, 6.51, 11.53], [-2.73, 4.52, 11.76], [-2.74, 2.48, 11.79], [-0.91, 2.96, 12.07], [-2.73, 1.0, 12.6], [-0.91, 8.67, 13.15], [-2.73, 6.71, 13.7], [-0.91, 7.19, 13.99], [-0.91, 5.14, 13.99], [-2.73, 3.15, 14.2], [-0.91, 1.27, 14.39], [-2.73, 4.8, 14.46], [-0.91, 7.56, 15.57], [-2.73, 0.26, 15.94], [-2.73, 5.1, 16.08], [-0.91, 2.73, 16.45], [-2.73, 9.63, 17.56], [-0.91, 6.1, 17.63], [-2.73, 7.98, 17.82], [-0.91, 0.31, 18.03], [-0.91, 2.36, 18.03], [-2.73, 1.88, 18.32], [-0.91, 3.83, 18.86], [-2.73, 5.83, 19.42], [-0.91, 7.76, 19.96], [-2.76, 7.4, 19.98], [-2.71, 9.46, 20.29], [-0.8, 1.74, 20.47], [-2.76, 3.34, 20.59], [-0.84, 0.07, 20.58], [-3.01, 7.15, 21.8], [-1.29, 4.97, 21.78], [-0.7, 9.41, 22.19], [-2.52, 2.17, 23.16], [-2.22, 5.93, 22.74], [-2.57, 9.28, 23.55], [-1.14, 6.96, 23.66], [-2.52, 4.73, 24.18], [-2.69, 2.82, 24.66], [-1.12, 3.2, 25.71], [-2.71, 0.96, 25.64], [-10.02, 5.76, 7.02], [-8.2, 7.85, 7.42], [-10.02, 7.25, 7.73], [-10.03, 9.38, 7.75], [-8.2, 1.72, 7.79], [-10.03, 3.5, 8.21], [-8.2, 0.06, 8.17], [-10.02, 6.96, 9.32], [-8.2, 4.53, 9.67], [-8.2, 9.49, 9.8], [-10.02, 2.12, 10.22], [-8.2, 4.86, 11.29], [-10.02, 8.42, 11.32], [-8.2, 6.51, 11.53], [-10.03, 4.52, 11.76], [-10.03, 2.48, 11.79], [-8.2, 2.96, 12.07], [-10.03, 1.0, 12.6], [-8.2, 8.67, 13.15], [-10.03, 6.71, 13.7], [-8.2, 7.19, 13.99], [-8.2, 5.14, 13.99], [-10.03, 3.15, 14.2], [-8.2, 1.27, 14.39], [-10.03, 4.8, 14.46], [-8.2, 7.56, 15.57], [-10.03, 0.26, 15.94], [-10.03, 5.1, 16.08], [-8.2, 2.73, 16.45], [-10.03, 9.63, 17.56], [-8.2, 6.1, 17.63], [-10.03, 7.98, 17.82], [-8.2, 0.31, 18.03], [-8.2, 2.36, 18.03], [-10.03, 1.88, 18.32], [-8.2, 3.83, 18.86], [-10.03, 5.83, 19.42], [-8.19, 7.76, 19.97], [-10.01, 7.3, 20.22], [-9.96, 9.35, 20.21], [-8.26, 1.71, 20.66], [-10.05, 3.72, 20.71], [-8.17, 0.05, 20.77], [-9.93, 6.88, 21.8], [-8.02, 4.49, 22.32], [-8.12, 9.31, 22.39], [-10.91, 0.94, 24.56], [-8.3, 4.28, 23.91], [-9.99, 8.44, 23.68], [-9.09, 5.93, 24.83], [-10.27, 3.79, 23.56], [-10.03, 2.41, 24.72], [-8.3, 2.34, 24.17], [-9.61, 9.05, 26.26], [-5.27, 8.48, 37.78], [-7.94, 8.48, 37.78], [-6.61, 6.13, 37.78], [-3.87, 6.08, 36.75], [-3.87, 9.32, 35.71], [-6.6, 7.71, 35.28], [-2.5, 0.48, 33.59], [-5.23, 0.48, 33.59], [-3.87, 7.73, 33.59], [-6.6, 7.72, 31.93], [-3.87, 6.08, 31.51], [-3.88, 9.37, 30.58], [-7.91, 6.95, 29.37], [-5.23, 6.96, 29.43], [-6.58, 9.4, 29.25], [-4.52, 0.75, 26.83], [-6.41, 7.65, 27.14], [-3.86, 6.57, 26.63], [-10.73, 8.48, 37.78], [-2.47, 8.48, 37.78], [-1.14, 6.13, 37.78], [-9.34, 6.08, 36.75], [-9.34, 9.32, 35.71], [-1.13, 7.71, 35.28], [-7.97, 0.48, 33.59], [-10.7, 0.48, 33.59], [-9.34, 7.73, 33.59], [-1.13, 7.72, 31.93], [-9.31, 6.05, 31.47], [-9.36, 9.38, 30.44], [-2.48, 6.93, 29.43], [-10.74, 6.92, 29.42], [-1.2, 9.29, 29.27], [-9.23, 7.02, 26.8], [-1.15, 7.1, 27.08], [-0.32, 5.25, 24.81], [-8.0, 3.64, 37.78], [-10.68, 3.65, 37.78], [-9.34, 1.3, 37.78], [-6.6, 1.25, 36.75], [-6.61, 4.49, 35.71], [-9.34, 2.88, 35.28], [-5.23, 5.31, 33.59], [-7.97, 5.31, 33.59], [-6.6, 2.9, 33.59], [-9.34, 2.89, 31.93], [-6.59, 1.33, 31.42], [-6.61, 4.54, 30.8], [-10.75, 2.16, 29.24], [-8.01, 2.22, 29.3], [-9.33, 4.59, 29.2], [-6.79, 4.62, 27.1], [-9.42, 3.06, 26.97], [-7.94, 0.61, 26.83], [-2.53, 3.64, 37.78], [-5.21, 3.65, 37.78], [-3.87, 1.3, 37.78], [-1.13, 1.25, 36.75], [-1.14, 4.49, 35.71], [-3.87, 2.88, 35.28], [-10.7, 5.31, 33.59], [-2.5, 5.31, 33.59], [-1.13, 2.9, 33.59], [-3.87, 2.89, 31.93], [-1.15, 1.3, 31.41], [-1.12, 4.53, 30.99], [-5.3, 2.22, 29.2], [-2.59, 2.05, 29.17], [-3.81, 4.54, 29.4], [-1.26, 4.19, 27.71], [-4.18, 3.69, 27.04], [-0.68, 0.64, 26.68]], "relaxed_positions_A": [[-6.38, 5.76, 7.02], [-4.56, 7.85, 7.42], [-6.38, 7.25, 7.73], [-6.38, 9.38, 7.75], [-4.55, 1.72, 7.79], [-6.38, 3.5, 8.21], [-4.55, 0.06, 8.17], [-6.38, 6.96, 9.32], [-4.56, 4.53, 9.67], [-4.55, 9.49, 9.8], [-6.38, 2.12, 10.22], [-4.56, 4.86, 11.29], [-6.38, 8.42, 11.32], [-4.56, 6.51, 11.53], [-6.38, 4.52, 11.76], [-6.38, 2.48, 11.79], [-4.56, 2.96, 12.07], [-6.38, 1.0, 12.6], [-4.56, 8.67, 13.15], [-6.38, 6.71, 13.7], [-4.56, 7.19, 13.99], [-4.56, 5.14, 13.99], [-6.38, 3.15, 14.2], [-4.56, 1.27, 14.39], [-6.38, 4.8, 14.46], [-4.56, 7.56, 15.57], [-6.38, 0.26, 15.94], [-6.38, 5.1, 16.08], [-4.56, 2.73, 16.45], [-6.38, 9.63, 17.56], [-4.56, 6.1, 17.63], [-6.38, 7.98, 17.82], [-4.56, 0.31, 18.03], [-4.56, 2.36, 18.03], [-6.38, 1.88, 18.32], [-4.56, 3.83, 18.86], [-6.38, 5.83, 19.42], [-4.63, 7.85, 19.81], [-6.4, 7.3, 20.22], [-6.44, 9.39, 20.15], [-4.57, 1.71, 20.42], [-6.32, 3.56, 20.63], [-4.63, 0.05, 20.62], [-6.32, 6.87, 21.79], [-4.43, 4.46, 22.36], [-4.77, 9.43, 22.27], [-6.06, 2.21, 22.77], [-4.61, 4.29, 24.07], [-6.25, 8.09, 23.81], [-4.59, 6.25, 24.19], [-6.54, 4.23, 24.79], [-6.61, 2.36, 24.28], [-4.61, 2.53, 25.0], [-6.51, 0.77, 25.34], [-2.73, 5.76, 7.02], [-0.91, 7.85, 7.42], [-2.73, 7.25, 7.73], [-2.73, 9.38, 7.75], [-0.91, 1.72, 7.79], [-2.73, 3.5, 8.21], [-0.91, 0.06, 8.17], [-2.73, 6.96, 9.32], [-0.91, 4.53, 9.67], [-0.91, 9.49, 9.8], [-2.73, 2.12, 10.22], [-0.91, 4.86, 11.29], [-2.73, 8.42, 11.32], [-0.91, 6.51, 11.53], [-2.73, 4.52, 11.76], [-2.74, 2.48, 11.79], [-0.91, 2.96, 12.07], [-2.73, 1.0, 12.6], [-0.91, 8.67, 13.15], [-2.73, 6.71, 13.7], [-0.91, 7.19, 13.99], [-0.91, 5.14, 13.99], [-2.73, 3.15, 14.2], [-0.91, 1.27, 14.39], [-2.73, 4.8, 14.46], [-0.91, 7.56, 15.57], [-2.73, 0.26, 15.94], [-2.73, 5.1, 16.08], [-0.91, 2.73, 16.45], [-2.73, 9.63, 17.56], [-0.91, 6.1, 17.63], [-2.73, 7.98, 17.82], [-0.91, 0.31, 18.03], [-0.91, 2.36, 18.03], [-2.73, 1.88, 18.32], [-0.91, 3.83, 18.86], [-2.73, 5.83, 19.42], [-0.89, 7.78, 19.91], [-2.8, 7.39, 20.02], [-2.73, 9.43, 20.29], [-0.82, 1.75, 20.46], [-2.73, 3.44, 20.66], [-0.84, 0.07, 20.56], [-3.09, 7.19, 21.76], [-1.71, 5.03, 22.33], [-0.69, 9.4, 22.19], [-2.46, 2.19, 23.12], [-3.0, 5.99, 23.03], [-2.66, 9.34, 23.37], [-2.05, 7.08, 24.16], [-2.81, 4.63, 24.62], [-2.7, 2.7, 24.66], [-0.93, 3.23, 25.35], [-2.61, 0.85, 25.6], [-10.02, 5.76, 7.02], [-8.2, 7.85, 7.42], [-10.02, 7.25, 7.73], [-10.03, 9.38, 7.75], [-8.2, 1.72, 7.79], [-10.03, 3.5, 8.21], [-8.2, 0.06, 8.17], [-10.02, 6.96, 9.32], [-8.2, 4.53, 9.67], [-8.2, 9.49, 9.8], [-10.02, 2.12, 10.22], [-8.2, 4.86, 11.29], [-10.02, 8.42, 11.32], [-8.2, 6.51, 11.53], [-10.03, 4.52, 11.76], [-10.03, 2.48, 11.79], [-8.2, 2.96, 12.07], [-10.03, 1.0, 12.6], [-8.2, 8.67, 13.15], [-10.03, 6.71, 13.7], [-8.2, 7.19, 13.99], [-8.2, 5.14, 13.99], [-10.03, 3.15, 14.2], [-8.2, 1.27, 14.39], [-10.03, 4.8, 14.46], [-8.2, 7.56, 15.57], [-10.03, 0.26, 15.94], [-10.03, 5.1, 16.08], [-8.2, 2.73, 16.45], [-10.03, 9.63, 17.56], [-8.2, 6.1, 17.63], [-10.03, 7.98, 17.82], [-8.2, 0.31, 18.03], [-8.2, 2.36, 18.03], [-10.03, 1.88, 18.32], [-8.2, 3.83, 18.86], [-10.03, 5.83, 19.42], [-8.23, 7.71, 20.05], [-10.07, 7.27, 20.29], [-9.96, 9.33, 20.19], [-8.26, 1.71, 20.62], [-10.0, 3.65, 20.71], [-8.18, 0.05, 20.73], [-10.2, 6.79, 21.87], [-7.99, 4.48, 22.21], [-8.07, 9.32, 22.37], [-10.85, 0.84, 24.68], [-8.34, 4.22, 23.79], [-9.91, 8.5, 23.63], [-9.1, 5.96, 24.49], [-10.21, 3.74, 23.4], [-10.19, 2.43, 24.75], [-8.44, 2.28, 23.98], [-9.53, 8.72, 26.15], [-4.95, 8.45, 37.61], [-7.62, 8.45, 37.61], [-6.29, 6.1, 37.61], [-3.55, 6.05, 36.58], [-3.55, 9.29, 35.54], [-6.29, 7.68, 35.1], [-2.18, 0.45, 33.42], [-4.92, 0.45, 33.42], [-3.55, 7.7, 33.42], [-6.29, 7.69, 31.76], [-3.54, 6.07, 31.34], [-3.57, 9.31, 30.39], [-7.63, 6.84, 29.13], [-4.93, 6.84, 29.21], [-6.28, 9.3, 29.1], [-4.57, 0.74, 26.58], [-6.13, 7.55, 26.96], [-3.52, 6.39, 26.16], [-10.42, 8.45, 37.61], [-2.16, 8.45, 37.61], [-0.82, 6.1, 37.61], [-9.02, 6.05, 36.58], [-9.02, 9.29, 35.54], [-0.82, 7.68, 35.1], [-7.65, 0.45, 33.42], [-10.39, 0.45, 33.42], [-9.02, 7.7, 33.42], [-0.82, 7.69, 31.76], [-8.97, 6.07, 31.3], [-8.99, 9.3, 30.47], [-2.22, 6.92, 29.22], [-10.46, 6.84, 29.28], [-0.82, 9.21, 29.32], [-9.07, 6.63, 26.57], [-0.87, 6.79, 26.92], [-0.46, 5.35, 24.2], [-7.68, 3.62, 37.61], [-10.36, 3.62, 37.61], [-9.02, 1.27, 37.61], [-6.29, 1.22, 36.58], [-6.29, 4.46, 35.54], [-9.02, 2.85, 35.1], [-4.92, 5.28, 33.42], [-7.65, 5.28, 33.42], [-6.29, 2.87, 33.42], [-9.02, 2.86, 31.76], [-6.34, 1.25, 31.27], [-6.3, 4.52, 30.68], [-10.34, 1.93, 29.07], [-7.58, 2.24, 29.08], [-9.1, 4.49, 29.11], [-6.56, 4.47, 27.13], [-9.17, 3.0, 26.86], [-8.02, 0.37, 26.87], [-2.22, 3.62, 37.61], [-4.89, 3.62, 37.61], [-3.55, 1.27, 37.61], [-0.82, 1.22, 36.58], [-0.82, 4.46, 35.54], [-3.55, 2.85, 35.1], [-10.39, 5.28, 33.42], [-2.18, 5.28, 33.42], [-0.82, 2.87, 33.42], [-3.55, 2.86, 31.76], [-0.81, 1.36, 31.27], [-0.81, 4.48, 30.75], [-4.89, 2.12, 29.18], [-2.2, 1.98, 29.03], [-3.44, 4.48, 29.31], [-0.88, 3.99, 27.42], [-3.95, 3.54, 27.03], [-0.67, 0.19, 26.65]], "largest_force_eV_per_A": 0.074}, "notes_on_the_results": {"warnings": ["The Fermi level has reached r²SCAN's own conduction band, whose carriers hold it back, so the barriers are less sure. The edges are read just behind the relaxed atoms.", "The joined cell has rearranged, moving an atom of V in SrV₂O₆ by 2.5 Å and an atom of Y in YPt₂ by 3.3 Å, and another search could end elsewhere.", "The crystals have begun to react or mix, and the values include that. These atoms have lost at least half of their shortest bonds to their own crystal, and are bonded to the other: 1 O of SrV₂O₆ (from V to Y) and 1 Y of YPt₂ (from Pt to O).", "Alone, the slab of YPt₂ has rearranged, moving an atom of Y by 3.4 Å. Its bare levels are that slab's, and the work is measured against it."]}, "run_times": ["structure search with the learned potential PET-MAD and D3 (234 atoms): 776 s on 16 vCPUs (AMD EPYC).", "r²SCAN+rVV10 potentials and edges of a bulk crystal in our DFT code (36 atoms): 26 s on 16 vCPUs (Intel Xeon).", "HSE06 band edges of a bulk crystal in our DFT code (36 atoms): 17 s on 60 vCPUs (AMD EPYC).", "r²SCAN+rVV10 relaxation of a slab in our DFT code, 7 runs (72 to 234 atoms): 127 to 4,044 s each on 16 vCPUs (AMD EPYC, Intel Xeon).", "r²SCAN+rVV10 single point of a slab in our DFT code, 2 runs (234 atoms): 587 to 655 s each on 60 vCPUs (Intel Xeon).", "r²SCAN+rVV10 single point of a slab in our DFT code, 3 runs (72 to 162 atoms): 179 to 313 s each on 16 vCPUs (AMD EPYC)."]}